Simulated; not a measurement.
{"property": "how strain changes a point defect's energies", "host": "monoclinic HfO2", "formula": "HfO2", "defect": "an interstitial Ti", "symbol": "Ti_i", "method": "Plane-wave PAW DFT, in a supercell of 144 sites with one k-point away from Γ, Gaussian smearing of 0.01 eV and no symmetry, at 0 K and without vibrations, dispersion or spin–orbit coupling. Each charge starts from its own lowest site, structure and spin, which a search of many sites, rebonded shapes and random moves had found in r²SCAN and HSE06, without strain. HSE06 relaxed the atoms to 0.005 eV/Å without strain, and to 0.01 at each strain of the series. DD-r²SCAN and r²SCAN each moved the atoms again, without strain. Each method has its own lattice and elastic constants, and its cutoff's middle is 510 eV in HSE06, 570 eV in DD-r²SCAN and 570 eV in r²SCAN. DD-r²SCAN is a dielectric-dependent global hybrid on r²SCAN, whose 22.0% of exact exchange is the inverse of r²SCAN's optical permittivity. Each relaxed cell was searched for lower electronic states, with an open shell's net spin held. A strained one starts from the unstrained structure and magnetic order, so another form may come lower under strain. Dipoles come from the stress less the perfect supercell's, averaged over the defect's own symmetry. Charged formation energies have Kumagai and Oba's correction, with r²SCAN's static permittivity and its slope in the strain. Their dipoles take the band edge's own slope, in place of the program's estimated offset.", "known_error": "Against measurements, and as a share of their mean size, HSE06 missed the volumes of 12 dopants in Si, Ge, GaAs and diamond by 20% on average, the pressure shifts of 16 levels in Si, Ge, GaAs and InP by 19%, and the traceless dipoles of 6 defects in Si and diamond by 26%, with every clear sign right. Most of those levels' shifts are largely the band's own. No other host was checked, and so no oxide or nitride.", "definitions": "Strain and stress are positive in tension. The conventional cell's a lies along x and its b in the plane of x and y, and tensors are listed as xx, yy, zz, yz, xz and xy. The elastic dipole is minus the formation energy's slope in the strain, with the atoms' chemical potentials fixed. The relaxation volume is that energy's slope in the pressure, where 1 Å³ is 6.24 meV/GPa. It's the crystal's change of volume at a fixed number of sites. An atom's listed neighbours are only its nearest, and may leave out bonds that are over about a tenth longer. A charged defect's values depend on where its electrons go, and have the Fermi level tied to the valence band's top unless they name the conduction band. Where a strain splits either edge, dipoles and slopes take its mean, while the series takes the highest valence state and the lowest conduction one. Under biaxial strain the crystal is a film on the named plane with a free face, and under uniaxial stress a bar along the named direction with free sides, both by linear elasticity. The values hold only for the printed form and its copies under the host's symmetry. Any form on an unlike site or along an unlike bond wasn't strained, though it can lie close in energy and have slopes of the other sign.", "notes": ["At the charge +2: Another spin lay close in the search, so the spin is uncertain.", "By the search it can also take the charge -2, -1, 0 and +1, at which it wasn't strained.", "All the methods share a supercell and k-point that needn't have the host's symmetry. Where an unpaired electron has nearly equal orbitals to choose from, that can pick one or turn the dipole."], "host_crystal": {"space_group": "P2_1/c", "a_b_c_Å": {"HSE06": [5.127, 5.174, 5.302], "DD-r²SCAN": [5.102, 5.164, 5.274], "r²SCAN": [5.113, 5.182, 5.295]}, "β_in_HSE06_degrees": 99.6, "volume_per_atom_Å3": {"HSE06": 11.56, "DD-r²SCAN": 11.42, "r²SCAN": 11.53}, "bulk_modulus_GPa": {"HSE06": 209, "DD-r²SCAN": 202, "r²SCAN": 195}, "elastic_constants_in_HSE06_GPa": {"C11": 358, "C12": 180, "C13": 107, "C15": 45, "C22": 421, "C23": 174, "C25": -9, "C33": 305, "C35": 2, "C44": 97, "C46": -11, "C55": 101, "C66": 141}, "band_gap_eV": {"HSE06": 5.72, "DD-r²SCAN": 6.59, "r²SCAN": 4.59}, "gap_under_pressure_meV_per_GPa": {"HSE06": 0.4, "DD-r²SCAN": 7.8, "r²SCAN": 5.4}, "dipole_to_add_per_unit_charge_for_the_conduction_band_in_HSE06_eV": [0.9, 1.7, -2.1, 0.0, -2.7, 0.0]}, "states": [{"charge": 4, "net_spin_μB": 0, "structure_in_HSE06": {"point_group_within_0.1_Å": "1", "in_words": "One Ti lies between the sites, with 5 O at 1.81 to 1.96 Å. The host's other largest moves are Hf by 0.48 Å, Hf by 0.35 Å and O by 0.34 Å.", "nearest_atoms_Å": ["Ti 0.00 0.00 0.00", "O -0.91 -1.39 0.72", "O 1.66 -0.80 -0.20", "O -0.33 1.01 1.55", "O -0.47 -0.53 -1.74", "O 0.10 1.76 -0.85", "Hf 1.61 0.63 -1.97", "Hf -2.37 0.05 1.57"]}, "Bader_charges_and_volumes_in_HSE06": "Ti +2.26 e and 6.8 Å³; the perfect host's Hf +2.77 e and 9.8 Å³; the perfect host's O -1.39 e and 12.5 Å³", "elastic_dipole_eV": {"HSE06": [9.8, 24.9, 20.7, -1.6, -3.5, 8.8], "DD-r²SCAN": [7.3, 25.8, 16.5, -1.4, -3.1, 9.3], "r²SCAN": [8.1, 25.0, 17.0, -1.2, -2.9, 8.7]}, "relaxation_volume_Å3": {"HSE06": 13.4, "DD-r²SCAN": 11.0, "r²SCAN": 11.9}, "relaxation_volume_with_the_Fermi_level_at_the_conduction_band_Å3": {"HSE06": 13.7, "DD-r²SCAN": 16.0, "r²SCAN": 15.4}, "slopes_of_the_formation_energy": {"meV_per_%_of_biaxial_strain": {"(0 0 1)": {"HSE06": -169, "DD-r²SCAN": -183, "r²SCAN": -177}}, "meV_per_%_of_strain_under_uniaxial_stress": {"[1 0 0]": {"HSE06": 7, "DD-r²SCAN": 27, "r²SCAN": 18}}}}, {"charge": 3, "net_spin_μB": 1, "structure_in_HSE06": {"point_group_within_0.04_Å": "1", "in_words": "One Ti lies between the sites, with 4 O at 1.89 to 1.97 Å, 1 O at 2.14 Å and 2 Hf at 2.57 to 2.69 Å. The host's other largest moves are Hf by 0.39 Å and Hf by 0.31 Å. The largest moments, in μB, are 0.70 on Ti.", "nearest_atoms_Å": ["Ti 0.00 0.00 0.00", "O -0.11 0.91 1.67", "O -0.28 -0.69 -1.74", "O -0.72 -1.62 0.81", "O 0.34 1.75 -0.85", "O 1.88 -1.01 -0.12", "Hf 1.78 0.41 -1.80", "Hf -2.12 -0.17 1.66"]}, "Bader_charges_and_volumes_in_HSE06": "Ti +1.97 e and 7.6 Å³", "elastic_dipole_eV": {"HSE06": [3.5, 20.7, 14.9, -0.1, -3.3, 9.9], "DD-r²SCAN": [1.1, 21.3, 12.1, 0.1, -3.1, 11.0], "r²SCAN": [2.5, 20.8, 12.4, 0.2, -2.6, 9.6]}, "relaxation_volume_Å3": {"HSE06": 8.9, "DD-r²SCAN": 6.9, "r²SCAN": 7.8}, "relaxation_volume_with_the_Fermi_level_at_the_conduction_band_Å3": {"HSE06": 9.1, "DD-r²SCAN": 10.7, "r²SCAN": 10.4}, "slopes_of_the_formation_energy": {"meV_per_%_of_biaxial_strain": {"(0 0 1)": {"HSE06": -117, "DD-r²SCAN": -117, "r²SCAN": -122}}, "meV_per_%_of_strain_under_uniaxial_stress": {"[1 0 0]": {"HSE06": 48, "DD-r²SCAN": 67, "r²SCAN": 55}}}}, {"charge": 2, "net_spin_μB": 0, "structure_in_HSE06": {"point_group_within_0.1_Å": "-1", "in_words": "One Ti lies between the sites, with 4 O at 1.94 to 2.00 Å, 1 O at 2.50 Å and 2 Hf at 2.54 Å.", "nearest_atoms_Å": ["Ti 0.00 0.00 0.00", "O 0.08 0.84 1.74", "O -0.08 -0.84 -1.74", "O -0.52 -1.74 0.85", "O 0.52 1.74 -0.85", "O -2.19 1.20 0.10", "Hf -1.88 -0.26 1.69", "Hf 1.88 0.26 -1.69"]}, "Bader_charges_and_volumes_in_HSE06": "Ti +1.65 e and 8.4 Å³", "elastic_dipole_eV": {"HSE06": [2.4, 18.6, 11.2, 0.4, -2.0, 7.4], "DD-r²SCAN": [1.4, 19.0, 10.1, 0.4, -2.3, 7.8], "r²SCAN": [1.8, 18.8, 9.6, 0.7, -1.3, 7.6]}, "relaxation_volume_Å3": {"HSE06": 6.9, "DD-r²SCAN": 5.9, "r²SCAN": 5.9}, "relaxation_volume_with_the_Fermi_level_at_the_conduction_band_Å3": {"HSE06": 7.0, "DD-r²SCAN": 8.4, "r²SCAN": 7.7}, "slopes_of_the_formation_energy": {"meV_per_%_of_biaxial_strain": {"(0 0 1)": {"HSE06": -114, "DD-r²SCAN": -114, "r²SCAN": -118}}, "meV_per_%_of_strain_under_uniaxial_stress": {"[1 0 0]": {"HSE06": 52, "DD-r²SCAN": 59, "r²SCAN": 58}}}}], "levels": [{"transition": "(+4/+3)", "above_the_valence_band_eV": {"HSE06": 2.2, "DD-r²SCAN": 2.49, "r²SCAN": 1.63}, "growth_of_its_distance_from_the_valence_band_meV_per_GPa": {"HSE06": -28, "DD-r²SCAN": -26, "r²SCAN": -26}, "growth_of_its_distance_from_the_conduction_band_meV_per_GPa": {"HSE06": 28, "DD-r²SCAN": 33, "r²SCAN": 31}}, {"transition": "(+3/+2)", "above_the_valence_band_eV": {"HSE06": 3.21, "DD-r²SCAN": 3.68, "r²SCAN": 2.46}, "growth_of_its_distance_from_the_valence_band_meV_per_GPa": {"HSE06": -13, "DD-r²SCAN": -6, "r²SCAN": -11}, "growth_of_its_distance_from_the_conduction_band_meV_per_GPa": {"HSE06": 13, "DD-r²SCAN": 14, "r²SCAN": 17}}], "agreement_of_the_methods": "Each of the defect's volumes and slopes has 3 methods. Of the 16 that aren't close to zero, they agree on every sign, and their range is a median 15% of the largest size. They agree on the order of the charges' volumes.", "series_in_HSE06": {"hydrostatic_pressure": {"volume_change_%": [-1.5, 0.0, 1.5], "pressure_GPa": [3.05, 0.0, -3.16], "band_gap_eV": [5.732, 5.718, 5.723], "charge_+4": {"change_in_formation_energy_meV": [223, 0, -297], "the_same_at_the_conduction_band_meV": [278, 0, -278], "mean_distance_from_Ti_to_its_5_nearest_O_Å": [1.874, 1.876, 1.879]}, "charge_+3": {"change_in_formation_energy_meV": [144, 0, -198], "the_same_at_the_conduction_band_meV": [185, 0, -184], "mean_distance_from_Ti_to_its_4_nearest_O_Å": [1.925, 1.929, 1.934]}, "charge_+2": {"change_in_formation_energy_meV": [116, 0, -149], "the_same_at_the_conduction_band_meV": [144, 0, -139], "mean_distance_from_Ti_to_its_4_nearest_O_Å": [1.968, 1.971, 1.973]}, "(+4/+3)_above_the_valence_band_eV": [2.119, 2.198, 2.297], "(+3/+2)_above_the_valence_band_eV": [3.182, 3.209, 3.259]}, "biaxial_strain_on_(0 0 1)": {"strain_%": [-2.0, -1.0, 0.0, 1.0, 2.0], "stress_GPa": [-8.91, -4.41, 0.0, 4.24, 8.28], "volume_change_per_unit_strain": 1.08, "band_gap_eV": [5.882, 5.782, 5.718, 5.67, 5.63], "rise_of_the_valence_top_beyond_its_mean_slope_meV": [-37, -8, 0, -7, -28], "charge_+4": {"change_in_formation_energy_meV": [205, 141, 0, -200, -459], "the_same_at_the_conduction_band_meV": [860, 396, 0, -394, -812], "mean_distance_from_Ti_to_its_5_nearest_O_Å": [1.874, 1.875, 1.876, 1.877, 1.878]}, "charge_+3": {"change_in_formation_energy_meV": [133, 90, 0, -138, -311], "the_same_at_the_conduction_band_meV": [625, 281, 0, -282, -576], "mean_distance_from_Ti_to_its_4_nearest_O_Å": [1.928, 1.928, 1.929, 1.931, 1.934]}, "charge_+2": {"change_in_formation_energy_meV": [174, 100, 0, -126, -279], "the_same_at_the_conduction_band_meV": [502, 227, 0, -223, -455], "mean_distance_from_Ti_to_its_4_nearest_O_Å": [1.978, 1.975, 1.971, 1.966, 1.959]}, "(+4/+3)_above_the_valence_band_eV": [2.127, 2.148, 2.198, 2.261, 2.346], "(+3/+2)_above_the_valence_band_eV": [3.25, 3.219, 3.209, 3.221, 3.242]}, "uniaxial_stress_along_[1 0 0]": {"strain_%": [-1.0, 0.0, 1.0], "stress_GPa": [-2.48, 0.0, 2.59], "volume_change_per_unit_strain": 0.49, "band_gap_eV": [5.737, 5.718, 5.7], "charge_+4": {"change_in_formation_energy_meV": [-15, 0, -8], "the_same_at_the_conduction_band_meV": [59, 0, -82], "mean_distance_from_Ti_to_its_5_nearest_O_Å": [1.877, 1.876, 1.875]}, "charge_+3": {"change_in_formation_energy_meV": [-58, 0, 36], "the_same_at_the_conduction_band_meV": [-2, 0, -19], "mean_distance_from_Ti_to_its_4_nearest_O_Å": [1.93, 1.929, 1.928]}, "charge_+2": {"change_in_formation_energy_meV": [-58, 0, 45], "the_same_at_the_conduction_band_meV": [-21, 0, 9], "mean_distance_from_Ti_to_its_4_nearest_O_Å": [1.974, 1.971, 1.967]}, "(+4/+3)_above_the_valence_band_eV": [2.155, 2.198, 2.243], "(+3/+2)_above_the_valence_band_eV": [3.209, 3.209, 3.219]}}, "run_times": ["HSE06 relaxation and search for lower states of the perfect supercell, in the DFT code (144 atoms): 42 s on one H200.", "HSE06 relaxation and search for lower states, in the DFT code, 3 runs (145 atoms): 1,268 to 9,504 s each on 16 vCPUs (AMD EPYC 9R45, Intel Xeon, Intel Xeon 6975P-C).", "HSE06 relaxations and searches for lower states under strain of the perfect supercell, in the DFT code, 2 runs (144 atoms): 76 to 92 s each on one H200.", "HSE06 relaxations and searches for lower states under strain of the perfect supercell, in the DFT code (144 atoms): 138 s on one H100.", "HSE06 relaxations and searches for lower states under strain, in the DFT code, 2 runs (145 atoms): 18,028 to 19,948 s each on 16 vCPUs (AMD EPYC, Intel Xeon 6975P-C).", "HSE06 relaxations and searches for lower states under strain, in the DFT code (145 atoms): 743 s on one H100.", "DD-r²SCAN relaxation and search for lower states of the perfect supercell, in the DFT code (144 atoms): 56 s on one H200.", "DD-r²SCAN relaxation and search for lower states, in the DFT code, 3 runs (145 atoms): 58 to 198 s each on one H100.", "r²SCAN relaxation and search for lower states of the perfect supercell, in the DFT code (144 atoms): 178 s on 16 vCPUs (AMD EPYC).", "r²SCAN relaxation and search for lower states, in the DFT code, 3 runs (145 atoms): 218 to 1,686 s each on 16 vCPUs (AMD EPYC, Intel Xeon)."]}